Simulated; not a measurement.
{"series": "Adsorption of C2H6 on α-Al₂O₃(0001)", "what_changes": "how the surface is ended", "about": "These values are gathered from the members' own records, and the series may have further members that aren't given here. A pair of members is compared in the methods that have both. The methods disagree on it if two put it in opposite orders, each by more than any stated margin, and it's otherwise too close to tell if one is within that margin. Signs are counted likewise. A percentage is null where the mean size is within the margin. Agreement between methods doesn't show that they're right.", "quantities": [{"quantity": "adsorption energy, in eV", "methods_and_checks": ["Plane-wave PAW DFT, with one adsorbate in a periodic slab's cell. A learned potential proposed the poses, r²SCAN+rVV10 relaxed the best, and the other functionals took its lowest structure, which they relaxed again on metals and left as it was elsewhere, so another form may be lower in them. Each value is for the lowest structure found in which the adsorbate stays whole, counted from the clean slab and the free adsorbate, and is negative for binding. A member that reacted in every start, or in effect in its lowest structure, is missing. Reactions weren't searched for and no barrier was calculated, so a member with no remark on a lower product may be only metastable too. Members can also differ in their cell, as each one's coverage shows, and unlike surfaces in their slab's thickness and in how fully they're ended."], "members": [{"member": "bare α-Al₂O₃(0001)", "note": "0.7 per nm²; C partly bonded to the surface's Al at 2.44 Å", "r²SCAN+rVV10": -0.52, "rev-vdW-DF2": -0.42, "RPBE-D3": -0.44, "HSE06-D3": -0.57, "ωB97M-V": -0.51}, {"member": "fluorinated α-Al₂O₃(0001), with 15.3 bridging F per nm²", "note": "0.7 per nm²; no bond to the surface; its class is unchecked against measurements", "r²SCAN+rVV10": -0.17, "rev-vdW-DF2": -0.15, "RPBE-D3": -0.19, "HSE06-D3": -0.21, "ωB97M-V": -0.18}, {"member": "hydroxylated α-Al₂O₃(0001), with 15.3 bridging OH per nm²", "note": "0.7 per nm²; no bond to the surface; its class is unchecked against measurements", "r²SCAN+rVV10": -0.27, "rev-vdW-DF2": -0.24, "RPBE-D3": -0.32, "HSE06-D3": -0.3, "ωB97M-V": -0.29}], "agreement": {"margin": 0.05, "all methods": {"on_each_member's_sign": {"agree": 3, "disagree": 0}, "on_each_pair's_order": {"agree": 3, "disagree": 0}}, "rev-vdW-DF2 against r²SCAN+rVV10": {"on_each_member's_sign": {"agree": 3, "disagree": 0}, "on_each_pair's_order": {"agree": 3, "disagree": 0}, "mean_difference": 0.05, "mean_absolute_difference_as_percent_of_the_mean_size": 15.6, "mean_absolute_difference_in_changes_between_members_as_percent_of_their_mean_size": 22.9}, "RPBE-D3 against r²SCAN+rVV10": {"on_each_member's_sign": {"agree": 3, "disagree": 0}, "on_each_pair's_order": {"agree": 3, "disagree": 0}, "mean_difference": 0.00333, "mean_absolute_difference_as_percent_of_the_mean_size": 15.6, "mean_absolute_difference_in_changes_between_members_as_percent_of_their_mean_size": 37.1}, "HSE06-D3 against r²SCAN+rVV10": {"on_each_member's_sign": {"agree": 3, "disagree": 0}, "on_each_pair's_order": {"agree": 3, "disagree": 0}, "mean_difference": -0.04, "mean_absolute_difference_as_percent_of_the_mean_size": 12.5, "mean_absolute_difference_in_changes_between_members_as_percent_of_their_mean_size": 5.7}, "ωB97M-V against r²SCAN+rVV10": {"on_each_member's_sign": {"agree": 3, "disagree": 0}, "on_each_pair's_order": {"agree": 3, "disagree": 0}, "mean_difference": -0.00667, "mean_absolute_difference_as_percent_of_the_mean_size": 4.2, "mean_absolute_difference_in_changes_between_members_as_percent_of_their_mean_size": 8.6}}}]}